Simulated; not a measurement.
{"series": "Ni at the grain boundaries of W (bcc)", "what_changes": "the boundary", "about": "These values are gathered from the members' own records, and the series may have further members that aren't given here. A pair of members is compared in the methods that have both. The methods disagree on it if two put it in opposite orders, each by more than any stated margin, and it's otherwise too close to tell if one is within that margin. Signs are counted likewise. A percentage is null where the mean size is within the margin. Agreement between methods doesn't show that they're right.", "quantities": [{"quantity": "segregation energy, in eV: the guest's lowest form at the boundary less its lowest in the bulk, so negative where it's bound", "methods_and_checks": ["r²SCAN relaxations, from a learned potential's search, with the other methods as single points on those structures, scaled to their own lattices. They're at 0 K, with one guest in a small periodic cell. In our tests on 14 cases in metals, twice the area moved the lowest segregation energy by 0.04 eV on average (6% of the mean size, and at most 0.20 eV), and the change in the work of separation by 0.05 eV on average (5% of the mean size, and at most 0.39 eV). Harder searches on other potentials found a form over 0.05 eV lower, in the bulk or at the boundary, in none of 40 random cases, and on the faces in 1 of 40. This sort missed its lab check, of segregation energies in metals. Differences between guests' enthalpies in one metal were off by 0.43 eV, or 139% of their measured size. The median of three of our higher-energy boundaries stood for a polycrystal. Ours is the lowest site's energy at 0 K, while a measurement is made hot, and averages over many sites."], "members": [{"member": "Σ7 (321)[-111] symmetric tilt boundary", "r²SCAN": -1.43, "PBEsol": -1.36, "RPBE": -1.23}, {"member": "Σ3 (111)[1-10] symmetric tilt boundary", "r²SCAN": -2.06, "PBEsol": -1.86, "RPBE": -1.7}, {"member": "Σ9 (114)[1-10] symmetric tilt boundary", "r²SCAN": -1.69, "PBEsol": -1.62, "RPBE": -1.44}], "agreement": {"margin": 0.05, "all methods": {"on_each_member's_sign": {"agree": 3, "disagree": 0}, "on_each_pair's_order": {"agree": 3, "disagree": 0}}, "PBEsol against r²SCAN": {"on_each_member's_sign": {"agree": 3, "disagree": 0}, "on_each_pair's_order": {"agree": 3, "disagree": 0}, "mean_difference": 0.113, "mean_absolute_difference_as_percent_of_the_mean_size": 6.6, "mean_absolute_difference_in_changes_between_members_as_percent_of_their_mean_size": 20.6}, "RPBE against r²SCAN": {"on_each_member's_sign": {"agree": 3, "disagree": 0}, "on_each_pair's_order": {"agree": 3, "disagree": 0}, "mean_difference": 0.27, "mean_absolute_difference_as_percent_of_the_mean_size": 15.6, "mean_absolute_difference_in_changes_between_members_as_percent_of_their_mean_size": 25.4}}}, {"quantity": "change in the ideal work of separation, in eV for each guest, when the boundary is parted into two free faces, with the guest in its lowest form on or just under either face", "methods_and_checks": ["r²SCAN relaxations, from a learned potential's search, with the other methods as single points on those structures, scaled to their own lattices. They're at 0 K, with one guest in a small periodic cell. In our tests on 14 cases in metals, twice the area moved the lowest segregation energy by 0.04 eV on average (6% of the mean size, and at most 0.20 eV), and the change in the work of separation by 0.05 eV on average (5% of the mean size, and at most 0.39 eV). Harder searches on other potentials found a form over 0.05 eV lower, in the bulk or at the boundary, in none of 40 random cases, and on the faces in 1 of 40. This sort passed its lab check, of the sign of a guest's effect on cohesion in metals. Most of those measurements are loose, and the size of the change is unchecked."], "members": [{"member": "Σ7 (321)[-111] symmetric tilt boundary", "r²SCAN": -0.22, "PBEsol": -0.21, "RPBE": -0.31}, {"member": "Σ3 (111)[1-10] symmetric tilt boundary", "r²SCAN": 0.22, "PBEsol": 0.15, "RPBE": -0.02}, {"member": "Σ9 (114)[1-10] symmetric tilt boundary", "r²SCAN": -0.48, "PBEsol": -0.45, "RPBE": -0.58}], "agreement": {"margin": 0.05, "all methods": {"on_each_member's_sign": {"agree": 2, "disagree": 0, "too_close_to_tell": 1}, "on_each_pair's_order": {"agree": 3, "disagree": 0}}, "PBEsol against r²SCAN": {"on_each_member's_sign": {"agree": 3, "disagree": 0}, "on_each_pair's_order": {"agree": 3, "disagree": 0}, "mean_difference": -0.01, "mean_absolute_difference_as_percent_of_the_mean_size": 12.0, "mean_absolute_difference_in_changes_between_members_as_percent_of_their_mean_size": 14.3}, "RPBE against r²SCAN": {"on_each_member's_sign": {"agree": 2, "disagree": 0, "too_close_to_tell": 1}, "on_each_pair's_order": {"agree": 3, "disagree": 0}, "mean_difference": -0.143, "mean_absolute_difference_as_percent_of_the_mean_size": 46.7, "mean_absolute_difference_in_changes_between_members_as_percent_of_their_mean_size": 21.4}}}]}